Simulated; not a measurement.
{"property": "nucleation of a metal on a surface: a small cluster, flat against heaped", "metal": "Ir", "atoms": 3, "substrate": "bare β-Si₃N₄(0001)", "series": ["Ir clusters on bare β-Si₃N₄(0001), by the number of atoms", "Clusters of 3 atoms on bare β-Si₃N₄(0001), by the metal", "Clusters of 3 Ir atoms, by the substrate"], "slab": "The slab was cut from the bulk crystal, with five atomic planes. Its lowest layers are held at the bulk's places, and their cut bonds are capped with H. Its top was annealed with the learned potential PET-MAD-S 1.6, and r²SCAN+rVV10 then chose among several forms. Its cell has 123 atoms. This is the cleaved face, whose threefold Si and twofold N atoms have states in the gap. The crystal's own narrow channels run straight through the slab, to its held back. So a structure in which the slab's atoms have moved far can count some of that gain as binding.", "method": "Plane-wave PAW DFT, with a dipole correction, a 2×2 k-mesh and 0.03 eV of Gaussian smearing, from which the energies are extrapolated to none. r²SCAN+rVV10 (cutoff 570 eV) chose the structures. PBEsol (510 eV) and rev-vdW-DF2 (510 eV) relaxed those again wherever they give a value, with no wider search. All are on r²SCAN+rVV10's lattice. In the DFT code each final energy had a search for lower electronic states with collinear spins, which doesn't try every magnetic order. There is no spin–orbit, zero-point or thermal term, and no vibrations were calculated. The free atom is in each method's lowest state, which needn't be the real atom's.", "search": "The learned potentials PET-MAD-S v1.6.0 and PET-OMat-S v1.0.0 (with D3) and a third one relaxed 370 random, grown and altered starts, and any that split or came within 4.3 Å of its periodic image was dropped. r²SCAN+rVV10 at 450 eV on a 1×1 k-mesh shifted off Γ began to relax 18 of their low structures, and went on with 5, of which 2 had the full settings. A potential also chose some of the relaxations' steps, but every structure here ends on DFT's own forces (at most 0.06 eV/Å, or 0.08 in the other relaxed methods).", "definitions": "A cluster is heaped if an atom sits on top of others, or stands over 1.2 Å above one and clearly further from the slab, so an upright one counts. Any other is called flat, and can be tilted, puckered or even three-dimensional. Either may be a saddle. One under which a bond of the slab has parted counts apart, as reacted. Reactions, alloying and defects weren't searched for. But for their difference, the energies are of the lower of flat and heaped, and a positive binding is a gain.", "known_errors": "This method missed our own marks against measurements. In r²SCAN+rVV10, dimers' binding on metals had a median error of 47% (0.09 eV; always guessing the measured median gives 34%), too strong in 6 of 14, with the right sign in 10 of 11 changes over 0.1 eV. Lone atoms' binding, nearly all on metals, had a median error of 26% (0.53 eV; always guessing the measured median gives 15%), too strong in 21 of 26, with the right sign in 48 of 62 changes over 0.1 eV. Whether the flat cluster of six is the lower gave the observed wetting in 50 of 59 pairs, and wrongly said 'wets' in 9 and 'does not wet' in 0, while guessing that metals alone are wetted gets 50. No nitride, silica or passivated face was among these. A search of twice the effort from another seed, on 25 random pairs of this sort, ended over 0.1 eV lower for 8 of 129 structures and as much higher for 1 (by at most 1.2 eV, or 11% of that one's binding against free atoms). It found 6 forms that the first hadn't, and missed 3. With a denser mesh (and a metal one layer thicker) or a wider sheet, the binding per atom of 12 clusters of four against free atoms moved by at most 0.09 eV (2%). Heaped less flat moved by at most 0.11 eV (10% of its mean size), but for one case whose new search missed the lowest heap, by 2.0 eV.", "energies_eV": {"heaped less flat, for the whole cluster (positive if flat is lower)": {"r²SCAN+rVV10": 2.14, "PBEsol": 2.0, "rev-vdW-DF2": 2.02}, "binding per atom, against lone adatoms": {"r²SCAN+rVV10": 0.47, "PBEsol": 0.3, "rev-vdW-DF2": 0.44}, "binding of the last atom, against a lone adatom": {"r²SCAN+rVV10": 0.67, "PBEsol": 0.26, "rev-vdW-DF2": 0.51}, "energy per atom over the bulk metal": {"r²SCAN+rVV10": 1.1, "PBEsol": 1.21, "rev-vdW-DF2": 1.06}, "binding per atom, against free atoms": {"r²SCAN+rVV10": 6.48, "PBEsol": 7.17, "rev-vdW-DF2": 6.65}}, "agreement_on_the_sign": {"heaped less flat, for the whole cluster (positive if flat is lower)": "all 3 methods agree", "binding per atom, against lone adatoms": "all 3 methods agree"}, "structures_in_r²SCAN+rVV10": {"surface_cell_ang": [[13.16, 0.0], [-6.58, 11.4]], "flat": {"shape": "planar", "raised_atoms": 0, "distances_between_neighbours_ang": [2.41, 2.53], "each_atom's_nearest_in_the_slab_ang": ["N 1.96", "N 1.93", "N 1.95"], "heights_over_the_clean_slab's_highest_atom_but_H_ang": [1.02, 1.16, 1.13], "largest_move_of_a_slab_atom_but_H_ang": 0.45, "bader_charge_e": -0.59, "atoms'_Hirshfeld_moments_muB": [0.5, 0.6, -0.3], "moment_of_the_cell_muB": 1.0, "highest_filled_and_lowest_empty_level_on_the_mesh_from_the_vacuum_eV": [-5.32, -4.56], "binding_within_the_cluster_lifted_off_and_frozen_eV": 6.96, "binding_of_that_frozen_cluster_to_the_slab_eV": 12.48, "distance_to_its_periodic_image_ang": 10.2, "atoms_from_its_middle_ang": ["Ir 1.19 0.19 -0.09", "Ir -0.41 -1.76 0.06", "Ir -0.79 1.57 0.03"], "nearest_slab_atoms_ang": ["N -1.64 -1.29 -1.35", "N -0.01 2.67 -1.38", "N 2.29 -0.81 -1.36", "Si 1.30 -2.25 -1.33", "Si -2.21 0.35 -1.29", "Si 1.67 2.20 -1.29", "Si -1.25 -2.16 -2.82", "Si -0.95 2.59 -2.83", "N 0.48 -2.33 -2.86", "N -1.92 1.13 -2.83", "N 2.24 1.54 -2.82", "Si 2.95 -0.04 -2.79"]}, "heaped": {"shape": "planar", "raised_atoms": 1, "distances_between_neighbours_ang": [2.36, 2.42, 2.59], "each_atom's_nearest_in_the_slab_ang": ["N 1.99, Si 2.28", "N 2.03, N 2.18", "N 3.24"], "heights_over_the_clean_slab's_highest_atom_but_H_ang": [1.17, 0.52, 2.69], "largest_move_of_a_slab_atom_but_H_ang": 0.45, "bader_charge_e": -0.17, "atoms'_Hirshfeld_moments_muB": [0.7, 0.3, 1.7], "moment_of_the_cell_muB": 3.0, "highest_filled_and_lowest_empty_level_on_the_mesh_from_the_vacuum_eV": [-5.35, -4.65], "binding_within_the_cluster_lifted_off_and_frozen_eV": 7.71, "binding_of_that_frozen_cluster_to_the_slab_eV": 9.59, "distance_to_its_periodic_image_ang": 10.7, "atoms_from_its_middle_ang": ["Ir -0.68 1.24 -0.29", "Ir 0.87 -0.74 -0.94", "Ir -0.19 -0.50 1.23"], "nearest_slab_atoms_ang": ["N 0.23 2.23 -1.76", "N 2.62 -1.31 -1.79", "N -1.00 -1.53 -1.73", "Si -1.91 -0.08 -1.68", "Si 1.73 -2.74 -1.79", "Si 1.85 1.67 -1.70", "Si -0.68 2.14 -3.22", "N -1.67 0.72 -3.22", "N 0.81 -2.90 -3.23", "Si 3.26 -0.51 -3.16", "N 2.52 1.06 -3.18", "Si -0.89 -2.56 -3.12"]}}, "lone_adatom": {"binding_against_the_free_atom_eV": {"r²SCAN+rVV10": 6.01, "PBEsol": 6.86, "rev-vdW-DF2": 6.22}, "in_r²SCAN+rVV10": {"each_atom's_nearest_in_the_slab_ang": ["N 2.00, N 2.25"], "heights_over_the_clean_slab's_highest_atom_but_H_ang": [0.23], "largest_move_of_a_slab_atom_but_H_ang": 0.4, "bader_charge_e": 0.06, "atoms'_Hirshfeld_moments_muB": [0.8], "moment_of_the_cell_muB": 1.0, "highest_filled_and_lowest_empty_level_on_the_mesh_from_the_vacuum_eV": [-5.94, -4.57]}}, "free_atom's_unpaired_electrons": {"r²SCAN+rVV10": 3.0, "PBEsol": 3.0, "rev-vdW-DF2": 3.0, "HSE06+D3(BJ)": 3.0}, "bulk_metal_cohesive_energy_eV": {"r²SCAN+rVV10": 7.58, "PBEsol": 8.38, "rev-vdW-DF2": 7.71}, "clean_slab_in_r²SCAN+rVV10": {"band_edges_from_the_vacuum_on_a_3x3_mesh_through_Gamma_eV": [-6.19, -3.34]}, "other_runs": "Those of the lone adatom, the clean slab and the other references are in this pair's record of two atoms, and each smaller cluster's in its own.", "run_times": ["relaxations with a learned potential, and not DFT, 4 runs (126 atoms): 1 to 17 s each on one shared H100.", "search for a cluster's structures on the learned potential PET-MAD-S v1.6.0 (126 atoms): 970 s on 8 vCPUs (AMD EPYC).", "search for a cluster's structures on the learned potential PET-OMat-S v1.0.0 (126 atoms): 547 s on 8 vCPUs (AMD EPYC).", "r²SCAN+rVV10 points of a first look at a cluster, in the DFT code, 10 runs (126 atoms): 218 to 472 s each on 8 vCPUs (AMD EPYC, Intel Xeon).", "r²SCAN+rVV10 points of a first look at a cluster (first steps chosen on PET-MAD-S v1.6.0, corrected to them), in the DFT code, 3 runs (126 atoms): 297 to 747 s each on 8 vCPUs (AMD EPYC, Intel Xeon).", "r²SCAN+rVV10 points of a first look at a cluster (first steps chosen on PET-OMat-S v1.0.0, corrected to them), in the DFT code, 5 runs (126 atoms): 135 to 280 s each on 8 vCPUs (AMD EPYC, Intel Xeon).", "r²SCAN+rVV10 points that relax a cluster (first steps chosen on PET-MAD-S v1.6.0, corrected to them), in the DFT code (126 atoms): 289 s on 8 vCPUs (AMD EPYC).", "r²SCAN+rVV10 points that relax a cluster (first steps chosen on PET-OMat-S v1.0.0, corrected to them), in the DFT code, 4 runs (126 atoms): 99 to 307 s each on 8 vCPUs (AMD EPYC, Intel Xeon).", "r²SCAN+rVV10 points that relax a cluster, with the search for lower states (first steps chosen on PET-MAD-S v1.6.0, corrected to them), in the DFT code (126 atoms): 343 s on 16 vCPUs (AMD EPYC).", "r²SCAN+rVV10 points that relax a cluster, with the search for lower states (first steps chosen on PET-OMat-S v1.0.0, corrected to them), in the DFT code (126 atoms): 394 s on 16 vCPUs (AMD EPYC).", "PBEsol points that relax a cluster, with the search for lower states (first steps chosen on PET-MAD-S v1.6.0, corrected to them), in the DFT code (126 atoms): 227 s on 16 vCPUs (AMD EPYC).", "rev-vdW-DF2 points that relax a cluster, with the search for lower states (first steps chosen on PET-MAD-S v1.6.0, corrected to them), in the DFT code (126 atoms): 478 s on 16 vCPUs (Intel Xeon).", "r²SCAN+rVV10 single points of a cluster lifted off its slab, with the search for lower states, in the DFT code, 2 runs (3 atoms): 328 to 1,053 s each on 8 vCPUs (AMD EPYC, Intel Xeon).", "PBEsol points that relax a cluster, with the search for lower states (first steps chosen on PET-OMat-S v1.0.0, corrected to them), in the DFT code (126 atoms): 449 s on 16 vCPUs (Intel Xeon).", "rev-vdW-DF2 points that relax a cluster, with the search for lower states (first steps chosen on PET-OMat-S v1.0.0, corrected to them), in the DFT code (126 atoms): 193 s on 16 vCPUs (AMD EPYC)."]}